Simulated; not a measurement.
{"material": "P4/nmm Bi₂OS₂(001) on F-43m BN(100)", "family": "junctions of semiconductors and insulators", "design": {"substrate": "BN F-43m", "film": "Bi2OS2", "fit": 1}, "method": "One abrupt interface between two stoichiometric slabs in vacuum, at 0 K, with the film strained to the substrate. Indices are on the axes of each space group's standard setting. Each crystal was relaxed beforehand in r²SCAN+rVV10 in VASP. The learned potential PET-MAD ranked its faces and endings, and with D3 chose the arrangement, and but for magnetic metals and some other magnets set the film's thinning and inner displacements and each slab's far face, which DFT holds as they are. r²SCAN+rVV10 in our DFT code (PAW, 480 eV, dipole correction) relaxed up to 6 Å on each side of the interface, and the same atoms of each slab alone, for up to three pairs of endings. The values are those of the pair with the highest work of separation less the cost of its two cuts, which is the potential's less what the bare slabs gain in DFT. Band edges are those of the unstrained bulk crystals in HSE06, plus any spin–orbit shift, lined up by the atoms' potentials in each slab's middle, and followed to the interface along any field there. The spin–orbit shifts of Bi₂OS₂ are HSE06's own, on that build. They're how far the whole zone's edges move, against the mean potential, when the coupling is turned on.", "check_against_measurements": {"summary": "The valence offsets were compared with published measurements on 103 pairs, whatever face was measured, and the conduction offsets on 40, many of them derived from measured gaps. They were 0.91 and 0.93 eV off (root mean square). Half of the valence offsets were within 0.38 eV, but 19 missed by over 1 eV, and the worst by 3.9 eV. Sorted afterwards, those with a face that is said to be made neutral by a partly filled plane, or with a warning of a field, did no better than predicting no change, and those with a gap of over 6 eV were about 1.2 eV off. The work and the dipole are unchecked. About a fifth of the library was added after this comparison: most of its magnets, ordered alloys and semimetals, every crystal of over 24 atoms, and those with Pr, Nd or a noble gas.", "properties": {"valence offset": {"bar": "missed, with a mean error in a change of 0.92 eV, against a bar of 0.35 and 1.76 for predicting no change", "least_change_taken_as_resolved": "0.95 eV"}, "conduction offset": {"bar": "missed, with a mean error in a change of 0.70 eV, against a bar of 0.35 and 1.42 for predicting no change", "least_change_taken_as_resolved": "0.95 eV"}}}, "known_limit": "Our DFT code often warns that a k-mesh, which is shifted off Γ, lacks the crystal's symmetry. For 107 bulk crystals with that warning, the HSE06 gaps were within 0.1 eV of VASP's. Its effect on the slabs is untested.", "warnings": ["Nothing tests how far the two crystals would react in time, or whether this interface could be grown. Other faces, endings or oxygen contents can give very different values."], "caution": "Some of these results are doubtful; see the notes after them.", "substrate": {"formula": "BN", "space_group": "F-43m", "lattice_lengths_A": [3.611, 3.611, 3.611], "face": "(100)", "cells_in_the_ending": 2, "outer_planes_before_relaxing": "B, N₂ at 0.9 Å, B₂ at 1.8 Å, N₂ at 2.7 Å", "on_the_relaxed_bare_face": "each element's outermost atom lies at a depth of 0.0 Å for B and 0.4 Å for N", "hse06_gap_eV": 5.79, "r2scan_rvv10_gap_without_spin_orbit_coupling_eV": 4.96, "spin_orbit_coupling_included": false, "bare_ionisation_energy_eV": 6.3, "bare_electron_affinity_eV": 0.51}, "film": {"formula": "Bi2OS2", "space_group": "P4/nmm", "lattice_lengths_A": [3.951, 3.951, 13.92], "face": "(001)", "cells_in_the_ending": 1, "outer_planes_before_relaxing": "S, Bi at 0.4 Å, S at 2.9 Å", "on_the_relaxed_bare_face": "each element's outermost atom lies at a depth of 0.0 Å for S, 0.3 Å for Bi and 5.3 Å for O", "note": "The lattice lengths are the unstrained crystal's, and the bare levels the strained film's.", "hse06_gap_eV": 0.66, "r2scan_rvv10_gap_without_spin_orbit_coupling_eV": 1.16, "spin_orbit_coupling_included": true, "bare_ionisation_energy_eV": 5.41, "bare_electron_affinity_eV": 4.75}, "fit": "4 cells of Bi₂OS₂(001) on 10 of BN(100), with [010] along [02-1], in 65.2 Å² and 240 atoms; the film is strained by +2.2% and +2.2% in the plane and −1.5% along its normal", "values": {"valence_offset_eV": 0.17, "conduction_offset_eV": -4.96, "work_of_separation_J_per_m2": 0.57, "shortest_distance_across_A": 1.93, "interface_dipole_eV": -0.72, "alignment": "straddling (type I), with the lower conduction edge in Bi₂OS₂ and the higher valence edge in Bi₂OS₂"}, "standard_errors": {}, "definitions": {"valence_offset_eV": "The film's valence edge less the substrate's.", "conduction_offset_eV": "The film's conduction edge less the substrate's.", "work_of_separation_J_per_m2": "The energy to part the interface into two relaxed slabs, with the film still strained.", "shortest_distance_across_A": "The shortest distance between an atom of the substrate and one of the film.", "interface_dipole_eV": "How far joining raises the film's levels against the substrate's, from where a common vacuum level puts them."}, "search": ["the learned potential PET-MAD, with D3's dispersion, relaxed 32 placings of 2 pairs of endings, and has a work of separation of 0.89 J/m² for this one", "BN(100) is made neutral by a partly filled outer plane, and ends, before relaxing and in 2 cells of its face, in B, N₂ at 0.9 Å, B₂ at 1.8 Å, N₂ at 2.7 Å", "Bi₂OS₂ ends, before relaxing and in one cell of its face, in S, Bi at 0.4 Å, S at 2.9 Å"], "other_endings": null, "bonding": "shortest distance across 1.93 Å (S–B, the film's atom first); contacts within 1.17 times their covalent radii and 0.7 Å of both atoms' shortest: S–B 4.6 per nm² at 1.93–2.02 Å", "structure": {"cell_A": [[-2.553, 7.659, 0.0], [-7.659, -2.553, 0.0], [0.0, 0.0, 53.76]], "symbols": "B N N B B N N B B N N B B N N B B N N B B N N B B N N B B N N B B N N B B N N B B N N B B N N B B N N B B N N B B N N B B N N B B N N B B N N B B N N B B N N B B N N B B N N B B N N B B N N B B N N B B N N B B N N B B N N B B N N B B N N B B N N B B N N B B N N B B N N B B N N B B N N B B N N B B N N B B N N B B N N B S Bi S Bi O O Bi S Bi S S Bi S Bi O O Bi S Bi S S Bi S Bi O O Bi S Bi S S Bi S Bi O O Bi S Bi S S Bi S Bi O O Bi S Bi S S Bi S Bi O O Bi S Bi S S Bi S Bi O O Bi S Bi S S Bi S Bi O O Bi S Bi S", "substrate_atoms": 160, "positions_from_the_learned_potential_A": [[-5.11, 0.0, 6.86], [-5.11, 3.84, 7.24], [-5.11, 1.27, 7.24], [-6.38, 3.83, 8.15], [-6.38, 1.28, 8.15], [-6.37, 2.55, 9.05], [-3.84, 2.55, 9.05], [-5.11, 0.0, 9.96], [-5.11, 2.55, 9.96], [-5.11, 3.83, 10.85], [-5.11, 1.28, 10.85], [-6.38, 3.83, 11.75], [-6.38, 1.28, 11.75], [-6.38, 2.55, 12.66], [-3.83, 2.55, 12.66], [-5.11, 0.0, 13.56], [-5.11, 2.55, 13.56], [-5.11, 3.83, 14.46], [-5.11, 1.28, 14.46], [-3.83, 1.28, 15.36], [-6.38, 1.28, 15.36], [-6.38, 2.55, 16.27], [-3.83, 2.55, 16.27], [-5.1, -0.01, 17.17], [-5.11, 2.54, 17.17], [-5.11, 3.84, 18.06], [-5.1, 1.25, 18.06], [-3.8, 1.23, 19.0], [-6.38, 1.24, 18.97], [-6.37, 2.55, 19.82], [-3.86, 2.55, 19.85], [-5.12, 2.56, 20.3], [-7.66, 2.55, 6.86], [-5.11, -1.27, 7.24], [-7.66, 3.82, 7.24], [-6.38, -1.28, 8.15], [-8.93, 3.83, 8.15], [-8.92, 5.11, 9.05], [-6.4, 5.11, 9.05], [-7.66, 2.55, 9.96], [-7.66, 5.11, 9.96], [-5.11, -1.28, 10.85], [-7.66, 3.83, 10.85], [-6.38, -1.28, 11.75], [-8.94, 3.83, 11.75], [-8.94, 5.11, 12.66], [-6.38, 5.11, 12.66], [-7.66, 2.55, 13.56], [-7.66, 5.11, 13.56], [-5.11, -1.28, 14.46], [-7.66, 3.83, 14.46], [-6.38, 3.83, 15.36], [-8.94, 3.83, 15.36], [-8.94, 5.11, 16.27], [-6.38, 5.11, 16.27], [-7.66, 2.55, 17.16], [-7.66, 5.12, 17.17], [-5.11, -1.26, 18.06], [-7.66, 3.82, 18.04], [-6.41, 3.86, 18.98], [-8.93, 3.88, 18.96], [-8.91, 5.12, 19.82], [-6.46, 5.08, 19.87], [-7.71, 5.02, 20.56], [-0.0, 0.0, 6.86], [-7.66, 1.29, 7.24], [-7.66, -1.28, 7.24], [-1.28, 3.83, 8.15], [-1.28, 1.28, 8.15], [-1.26, 2.55, 9.05], [-6.4, -0.0, 9.05], [-10.21, 5.11, 9.96], [-7.66, 0.0, 9.96], [-7.66, 1.28, 10.85], [-7.66, -1.28, 10.85], [-1.28, 3.83, 11.75], [-1.28, 1.28, 11.75], [-1.28, 2.55, 12.66], [-6.38, 0.0, 12.66], [-7.66, -2.55, 13.56], [-7.66, 0.0, 13.56], [-7.66, 1.28, 14.46], [-7.66, -1.28, 14.46], [-6.38, -1.28, 15.36], [-1.28, 1.28, 15.36], [-1.28, 2.55, 16.27], [-6.38, 0.0, 16.27], [-7.66, -2.54, 17.16], [-7.66, -0.01, 17.17], [-7.66, 1.29, 18.05], [-7.66, -1.28, 18.05], [-6.39, -1.27, 19.0], [-1.26, 1.29, 19.01], [-1.21, 2.57, 19.87], [-6.42, -0.0, 19.85], [-7.64, 0.19, 20.54], [-2.56, 2.55, 6.86], [-2.55, 6.39, 7.24], [-2.55, 3.82, 7.24], [-3.83, 6.38, 8.15], [-3.83, 3.83, 8.15], [-3.82, 5.11, 9.05], [-8.95, 2.55, 9.05], [-2.55, 2.55, 9.96], [-2.55, 5.11, 9.96], [-2.55, 6.38, 10.85], [-2.55, 3.83, 10.85], [-3.83, 6.38, 11.75], [-3.83, 3.83, 11.75], [-3.83, 5.11, 12.66], [-8.94, 2.55, 12.66], [-2.55, 2.55, 13.56], [-2.55, 5.11, 13.56], [-2.55, 6.38, 14.46], [-2.55, 3.83, 14.46], [-1.28, 3.83, 15.36], [-3.83, 3.83, 15.36], [-3.83, 5.11, 16.27], [-8.94, 2.55, 16.27], [-2.55, 2.55, 17.16], [-2.55, 5.11, 17.17], [-2.56, 6.4, 18.05], [-2.55, 3.81, 18.06], [-8.92, 1.25, 18.98], [-3.83, 3.82, 18.95], [-3.81, 5.1, 19.83], [-8.94, 2.57, 19.84], [-2.55, 5.12, 20.24], [-5.11, 5.11, 6.86], [-2.55, 1.29, 7.24], [-5.11, 6.38, 7.24], [-3.83, 1.28, 8.15], [-3.83, -1.28, 8.15], [-3.82, -0.0, 9.05], [-1.29, -0.0, 9.05], [-5.11, 5.11, 9.96], [-2.55, 0.0, 9.96], [-2.55, 1.28, 10.85], [-5.11, 6.38, 10.85], [-3.83, 1.28, 11.75], [-3.83, -1.28, 11.75], [-3.83, 0.0, 12.66], [-1.28, 0.0, 12.66], [-5.11, 5.11, 13.56], [-2.55, 0.0, 13.56], [-2.55, 1.28, 14.46], [-5.11, 6.38, 14.46], [-3.83, 6.38, 15.36], [-3.83, -1.28, 15.36], [-3.83, 0.0, 16.27], [-1.28, 0.0, 16.27], [-5.11, 5.11, 17.17], [-2.56, 0.0, 17.18], [-2.55, 1.29, 18.07], [-5.12, 6.37, 18.07], [-3.83, 6.42, 18.96], [-6.41, 6.36, 19.02], [-3.76, -0.01, 19.88], [-1.31, 0.01, 19.84], [-2.52, -0.2, 20.52], [-4.26, -0.45, 46.9], [-4.38, 5.78, 46.64], [-4.33, 5.85, 44.16], [-4.32, -0.53, 42.86], [-6.24, 5.21, 41.64], [-2.41, 0.11, 41.64], [-4.33, 5.85, 40.41], [-4.33, -0.53, 39.09], [-4.33, -0.54, 36.6], [-4.32, 5.87, 36.29], [-4.33, -0.5, 33.27], [-4.33, 5.86, 32.97], [-4.33, 5.85, 30.47], [-4.32, -0.53, 29.14], [-6.24, 5.21, 27.92], [-2.41, 0.11, 27.92], [-4.33, 5.85, 26.69], [-4.4, -0.53, 25.3], [-4.69, -0.08, 22.83], [-4.94, 6.56, 22.22], [-5.54, 3.38, 46.9], [-3.1, 1.95, 46.64], [-3.05, 2.02, 44.16], [-5.6, 3.3, 42.86], [-4.97, 1.38, 41.64], [-3.69, 3.93, 41.64], [-3.05, 2.02, 40.41], [-5.6, 3.3, 39.09], [-5.61, 3.29, 36.6], [-3.04, 2.04, 36.29], [-5.61, 3.33, 33.27], [-3.06, 2.03, 32.97], [-3.05, 2.02, 30.47], [-5.6, 3.3, 29.14], [-4.97, 1.38, 27.92], [-3.69, 3.93, 27.92], [-3.05, 2.02, 26.69], [-5.68, 3.28, 25.26], [-5.46, 3.72, 22.81], [-2.93, 2.06, 23.27], [-0.43, 0.83, 46.9], [-8.21, 4.5, 46.64], [-8.16, 4.57, 44.16], [-0.5, 0.75, 42.86], [-2.41, 6.48, 41.64], [-6.24, -1.17, 41.64], [-8.16, 4.58, 40.41], [-0.5, 0.74, 39.09], [-0.5, 0.74, 36.6], [-8.14, 4.59, 36.29], [-0.5, 0.77, 33.27], [-8.16, 4.58, 32.97], [-8.16, 4.57, 30.47], [-0.5, 0.75, 29.14], [-2.41, 6.48, 27.92], [-6.24, -1.17, 27.92], [-8.16, 4.58, 26.69], [-0.42, 0.68, 25.36], [-0.6, 0.83, 22.87], [-7.87, 4.71, 22.44], [-1.71, 4.66, 46.9], [-6.93, 0.67, 46.64], [-6.88, 0.74, 44.16], [-1.77, 4.58, 42.86], [-1.14, 2.65, 41.64], [-7.52, 2.66, 41.64], [-6.88, 0.75, 40.41], [-1.78, 4.57, 39.09], [-1.78, 4.57, 36.6], [-6.87, 0.76, 36.29], [-1.78, 4.6, 33.27], [-6.89, 0.75, 32.97], [-6.88, 0.74, 30.47], [-1.77, 4.58, 29.14], [-1.14, 2.65, 27.92], [-7.52, 2.66, 27.92], [-6.88, 0.75, 26.69], [-1.75, 4.64, 25.39], [-2.13, 4.53, 22.96], [-7.48, 0.95, 22.32]], "relaxed_positions_A": [[-5.11, 0.0, 6.86], [-5.11, 3.84, 7.24], [-5.11, 1.27, 7.24], [-6.38, 3.83, 8.15], [-6.38, 1.28, 8.15], [-6.37, 2.55, 9.05], [-3.84, 2.55, 9.05], [-5.11, 0.0, 9.96], [-5.11, 2.55, 9.96], [-5.11, 3.83, 10.85], [-5.11, 1.28, 10.85], [-6.38, 3.83, 11.75], [-6.38, 1.28, 11.75], [-6.38, 2.55, 12.66], [-3.83, 2.55, 12.66], [-5.11, 0.0, 13.56], [-5.11, 2.55, 13.56], [-5.11, 3.83, 14.46], [-5.11, 1.28, 14.46], [-3.83, 1.28, 15.36], [-6.38, 1.28, 15.36], [-6.38, 2.55, 16.27], [-3.83, 2.55, 16.27], [-5.1, -0.01, 17.17], [-5.11, 2.55, 17.17], [-5.12, 3.85, 18.07], [-5.09, 1.25, 18.08], [-3.79, 1.24, 19.0], [-6.37, 1.25, 18.97], [-6.37, 2.55, 19.87], [-3.83, 2.55, 19.88], [-5.1, 2.55, 20.24], [-7.66, 2.55, 6.86], [-5.11, -1.27, 7.24], [-7.66, 3.82, 7.24], [-6.38, -1.28, 8.15], [-8.93, 3.83, 8.15], [-8.92, 5.11, 9.05], [-6.4, 5.11, 9.05], [-7.66, 2.55, 9.96], [-7.66, 5.11, 9.96], [-5.11, -1.28, 10.85], [-7.66, 3.83, 10.85], [-6.38, -1.28, 11.75], [-8.94, 3.83, 11.75], [-8.94, 5.11, 12.66], [-6.38, 5.11, 12.66], [-7.66, 2.55, 13.56], [-7.66, 5.11, 13.56], [-5.11, -1.28, 14.46], [-7.66, 3.83, 14.46], [-6.38, 3.83, 15.36], [-8.94, 3.83, 15.36], [-8.94, 5.11, 16.27], [-6.38, 5.11, 16.27], [-7.66, 2.55, 17.17], [-7.66, 5.11, 17.17], [-5.11, -1.26, 18.07], [-7.67, 3.82, 18.06], [-6.42, 3.86, 19.0], [-8.94, 3.87, 18.95], [-8.94, 5.11, 19.81], [-6.51, 5.09, 19.93], [-7.77, 5.08, 20.6], [-0.0, 0.0, 6.86], [-7.66, 1.29, 7.24], [-7.66, -1.28, 7.24], [-1.28, 3.83, 8.15], [-1.28, 1.28, 8.15], [-1.26, 2.55, 9.05], [-6.4, -0.0, 9.05], [-10.21, 5.11, 9.96], [-7.66, 0.0, 9.96], [-7.66, 1.28, 10.85], [-7.66, -1.28, 10.85], [-1.28, 3.83, 11.75], [-1.28, 1.28, 11.75], [-1.28, 2.55, 12.66], [-6.38, 0.0, 12.66], [-7.66, -2.55, 13.56], [-7.66, 0.0, 13.56], [-7.66, 1.28, 14.46], [-7.66, -1.28, 14.46], [-6.38, -1.28, 15.36], [-1.28, 1.28, 15.36], [-1.28, 2.55, 16.27], [-6.38, 0.0, 16.27], [-7.66, -2.54, 17.16], [-7.66, -0.0, 17.17], [-7.65, 1.28, 18.07], [-7.66, -1.28, 18.06], [-6.4, -1.27, 18.98], [-1.25, 1.29, 19.02], [-1.2, 2.57, 19.91], [-6.4, -0.01, 19.88], [-7.62, 0.21, 20.54], [-2.56, 2.55, 6.86], [-2.55, 6.39, 7.24], [-2.55, 3.82, 7.24], [-3.83, 6.38, 8.15], [-3.83, 3.83, 8.15], [-3.82, 5.11, 9.05], [-8.95, 2.55, 9.05], [-2.55, 2.55, 9.96], [-2.55, 5.11, 9.96], [-2.55, 6.38, 10.85], [-2.55, 3.83, 10.85], [-3.83, 6.38, 11.75], [-3.83, 3.83, 11.75], [-3.83, 5.11, 12.66], [-8.94, 2.55, 12.66], [-2.55, 2.55, 13.56], [-2.55, 5.11, 13.56], [-2.55, 6.38, 14.46], [-2.55, 3.83, 14.46], [-1.28, 3.83, 15.36], [-3.83, 3.83, 15.36], [-3.83, 5.11, 16.27], [-8.94, 2.55, 16.27], [-2.55, 2.55, 17.17], [-2.55, 5.11, 17.16], [-2.56, 6.4, 18.05], [-2.55, 3.81, 18.07], [-8.92, 1.26, 18.99], [-3.83, 3.83, 18.96], [-3.83, 5.1, 19.87], [-8.95, 2.58, 19.86], [-2.56, 5.12, 20.25], [-5.11, 5.11, 6.86], [-2.55, 1.29, 7.24], [-5.11, 6.38, 7.24], [-3.83, 1.28, 8.15], [-3.83, -1.28, 8.15], [-3.82, -0.0, 9.05], [-1.29, -0.0, 9.05], [-5.11, 5.11, 9.96], [-2.55, 0.0, 9.96], [-2.55, 1.28, 10.85], [-5.11, 6.38, 10.85], [-3.83, 1.28, 11.75], [-3.83, -1.28, 11.75], [-3.83, 0.0, 12.66], [-1.28, 0.0, 12.66], [-5.11, 5.11, 13.56], [-2.55, 0.0, 13.56], [-2.55, 1.28, 14.46], [-5.11, 6.38, 14.46], [-3.83, 6.38, 15.36], [-3.83, -1.28, 15.36], [-3.83, 0.0, 16.27], [-1.28, 0.0, 16.27], [-5.11, 5.11, 17.17], [-2.55, 0.0, 17.18], [-2.54, 1.29, 18.08], [-5.12, 6.37, 18.08], [-3.83, 6.41, 18.96], [-6.41, 6.36, 19.03], [-3.74, -0.01, 19.92], [-1.3, 0.01, 19.86], [-2.5, -0.21, 20.56], [-4.36, 0.01, 46.88], [-4.48, 6.23, 46.62], [-4.42, 6.3, 44.14], [-4.42, -0.07, 42.84], [-6.34, 5.66, 41.62], [-2.51, 0.56, 41.62], [-4.42, 6.31, 40.39], [-4.42, -0.08, 39.07], [-4.43, -0.08, 36.58], [-4.41, 6.32, 36.27], [-4.43, -0.05, 33.25], [-4.43, 6.31, 32.95], [-4.43, 6.3, 30.45], [-4.42, -0.07, 29.12], [-6.34, 5.66, 27.9], [-2.51, 0.56, 27.9], [-4.42, 6.31, 26.67], [-4.57, -0.11, 25.27], [-4.76, 0.07, 22.73], [-4.93, 6.63, 22.36], [-5.63, 3.84, 46.88], [-3.2, 2.4, 46.62], [-3.15, 2.47, 44.14], [-5.7, 3.76, 42.84], [-5.06, 1.83, 41.62], [-3.79, 4.39, 41.62], [-3.15, 2.48, 40.39], [-5.7, 3.75, 39.07], [-5.7, 3.75, 36.58], [-3.13, 2.49, 36.27], [-5.7, 3.78, 33.25], [-3.15, 2.48, 32.95], [-3.15, 2.47, 30.45], [-5.7, 3.76, 29.12], [-5.06, 1.83, 27.9], [-3.79, 4.39, 27.9], [-3.15, 2.48, 26.67], [-5.72, 3.85, 25.24], [-5.53, 4.01, 22.74], [-3.03, 2.33, 23.3], [-0.53, 1.28, 46.88], [-8.31, 4.95, 46.62], [-8.25, 5.02, 44.14], [-0.59, 1.2, 42.84], [-2.51, 6.94, 41.62], [-6.34, -0.72, 41.62], [-8.25, 5.03, 40.39], [-0.59, 1.2, 39.07], [-0.6, 1.2, 36.58], [-8.24, 5.05, 36.27], [-0.6, 1.23, 33.25], [-8.26, 5.03, 32.95], [-8.26, 5.03, 30.45], [-0.59, 1.2, 29.12], [-2.51, 6.94, 27.9], [-6.34, -0.72, 27.9], [-8.25, 5.03, 26.67], [-0.5, 1.13, 25.42], [-0.66, 1.11, 22.93], [-8.04, 5.0, 22.51], [-1.8, 5.11, 46.88], [-7.03, 1.13, 46.62], [-6.98, 1.19, 44.14], [-1.87, 5.03, 42.84], [-1.23, 3.11, 41.62], [-7.62, 3.11, 41.62], [-6.98, 1.2, 40.39], [-1.87, 5.03, 39.07], [-1.88, 5.02, 36.58], [-6.96, 1.22, 36.27], [-1.87, 5.06, 33.25], [-6.98, 1.2, 32.95], [-6.98, 1.2, 30.45], [-1.87, 5.03, 29.12], [-1.23, 3.11, 27.9], [-7.62, 3.11, 27.9], [-6.98, 1.2, 26.67], [-1.86, 5.06, 25.39], [-2.19, 4.74, 22.95], [-7.45, 1.07, 22.36]], "largest_force_eV_per_A": 0.104}, "notes_on_the_results": {"warnings": ["BN's bare levels, and so the dipole, are those of its partly filled plane, and may be far from a real surface's. So may the line-up, where the crystals hardly bond.", "The joined cell has next to no gap in r²SCAN, so the offsets depend on how the states there are filled.", "The comparison with measurements had no search of the whole zone, and took every spin–orbit shift from r²SCAN, so it doesn't test how the edges of Bi₂OS₂ are found here."], "why_null": "Values of other_endings that aren't known to be sound are left out."}, "run_times": ["structure search with the learned potential PET-MAD and D3 (240 atoms): 675 s on 16 vCPUs (Intel Xeon).", "r²SCAN+rVV10 potentials and edges of a bulk crystal in our DFT code, 2 runs (2 to 10 atoms): 5 s each on 16 vCPUs (AMD EPYC).", "HSE06 band edges of a bulk crystal in our DFT code, 2 runs (2 to 10 atoms): 6 to 9 s each on 16 vCPUs (AMD EPYC).", "r²SCAN+rVV10 relaxation of a slab in our DFT code, 7 runs (80 to 240 atoms): 29 to 1,236 s each on 16 vCPUs (AMD EPYC, Intel Xeon).", "r²SCAN+rVV10 single point of a slab in our DFT code, 5 runs (80 to 240 atoms): 62 to 413 s each on 16 vCPUs (AMD EPYC, Intel Xeon).", "HSE06 band edges of BN, at listed points and over the zone, in our DFT code (2 atoms): 7 s on 16 vCPUs (AMD EPYC).", "HSE06 band edges of Bi₂OS₂, at listed points and over the zone, in our DFT code (10 atoms): 23 s on 16 vCPUs (Intel Xeon).", "HSE06 band edges of Bi₂OS₂ over the zone, without and with spin–orbit coupling, each started from r²SCAN, in our DFT code (10 atoms): 63 s on 16 vCPUs (Intel Xeon)."]}